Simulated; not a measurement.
{"material": "F-43m AlAs(110) on Ia-3 La₂O₃(110)", "family": "junctions of semiconductors and insulators", "design": {"substrate": "La2O3 Ia-3", "film": "AlAs", "fit": 1}, "method": "One abrupt interface between two stoichiometric slabs in vacuum, at 0 K, with the film strained to the substrate. Indices are on the axes of each space group's standard setting. Each crystal was relaxed beforehand in r²SCAN+rVV10 in VASP. The learned potential PET-MAD ranked its faces and endings, and with D3 chose the arrangement, and but for magnetic metals and some other magnets set the film's thinning and inner displacements and each slab's far face, which DFT holds as they are. r²SCAN+rVV10 in our DFT code (PAW, 480 eV, dipole correction) relaxed up to 6 Å on each side of the interface, and the same atoms of each slab alone, for up to three pairs of endings. The values are those of the pair with the highest work of separation less the cost of its two cuts, which is the potential's less what the bare slabs gain in DFT. Band edges are those of the unstrained bulk crystals in HSE06, plus any spin–orbit shift from r²SCAN in VASP, lined up by the atoms' potentials in each slab's middle, and followed to the interface along any field there.", "check_against_measurements": {"summary": "The valence offsets were compared with published measurements on 103 pairs, whatever face was measured, and the conduction offsets on 40, many of them derived from measured gaps. They were 0.91 and 0.93 eV off (root mean square). Half of the valence offsets were within 0.38 eV, but 19 missed by over 1 eV, and the worst by 3.9 eV. Sorted afterwards, those with a face that is said to be made neutral by a partly filled plane, or with a warning of a field, did no better than predicting no change, and those with a gap of over 6 eV were about 1.2 eV off. The work and the dipole are unchecked. About a fifth of the library was added after this comparison: most of its magnets, ordered alloys and semimetals, every crystal of over 24 atoms, and those with Pr, Nd or a noble gas.", "properties": {"valence offset": {"bar": "missed, with a mean error in a change of 0.92 eV, against a bar of 0.35 and 1.76 for predicting no change", "least_change_taken_as_resolved": "0.95 eV"}, "conduction offset": {"bar": "missed, with a mean error in a change of 0.70 eV, against a bar of 0.35 and 1.42 for predicting no change", "least_change_taken_as_resolved": "0.95 eV"}}}, "known_limit": "Our DFT code often warns that a k-mesh, which is shifted off Γ, lacks the crystal's symmetry. For 107 bulk crystals with that warning, the HSE06 gaps were within 0.1 eV of VASP's. Its effect on the slabs is untested.", "warnings": ["Only those faces of La₂O₃ that have small cells were tried, so it may have one of lower energy.", "Nothing tests how far the two crystals would react in time, or whether this interface could be grown. Other faces, endings or oxygen contents can give very different values."], "caution": "Some of these results are doubtful; see the notes after them.", "substrate": {"formula": "La2O3", "space_group": "Ia-3", "lattice_lengths_A": [11.335, 11.335, 11.335], "face": "(110)", "cells_in_the_ending": 1, "outer_planes_before_relaxing": "La₃O₄, LaO₂ at 0.4 Å, LaO₃ at 2.0 Å, La₃O₃ at 2.4 Å", "on_the_relaxed_bare_face": "each element's outermost atom lies at a depth of 0.0 Å for La and 0.0 Å for O", "hse06_gap_eV": 4.91, "r2scan_rvv10_gap_without_spin_orbit_coupling_eV": 3.78, "spin_orbit_coupling_included": true, "bare_ionisation_energy_eV": 5.04, "bare_electron_affinity_eV": 0.13}, "film": {"formula": "AlAs", "space_group": "F-43m", "lattice_lengths_A": [5.667, 5.667, 5.667], "face": "(110)", "cells_in_the_ending": 1, "outer_planes_before_relaxing": "AlAs, AlAs at 2.0 Å", "on_the_relaxed_bare_face": "each element's outermost atom lies at a depth of 0.0 Å for As and 0.7 Å for Al", "note": "The lattice lengths are the unstrained crystal's, and the bare levels the strained film's.", "hse06_gap_eV": 1.98, "r2scan_rvv10_gap_without_spin_orbit_coupling_eV": 1.76, "spin_orbit_coupling_included": true, "bare_ionisation_energy_eV": 5.76, "bare_electron_affinity_eV": 3.78}, "fit": "4 cells of AlAs(110) on 1 of La₂O₃(110), with [1-11] along [1-1-1], in 90.8 Å² and 172 atoms; the film is strained by +0.0% and +0.0% in the plane and +0.1% along its normal", "values": {"valence_offset_eV": 2.67, "conduction_offset_eV": -0.26, "work_of_separation_J_per_m2": 1.88, "shortest_distance_across_A": 1.77, "interface_dipole_eV": 3.38, "alignment": "straddling (type I), with the lower conduction edge in AlAs and the higher valence edge in AlAs"}, "standard_errors": {}, "definitions": {"valence_offset_eV": "The film's valence edge less the substrate's.", "conduction_offset_eV": "The film's conduction edge less the substrate's.", "work_of_separation_J_per_m2": "The energy to part the interface into two relaxed slabs, with the film still strained.", "shortest_distance_across_A": "The shortest distance between an atom of the substrate and one of the film.", "interface_dipole_eV": "How far joining raises the film's levels against the substrate's, from where a common vacuum level puts them."}, "search": ["the learned potential PET-MAD, with D3's dispersion, relaxed 32 placings of 2 pairs of endings, and has a work of separation of 1.85 J/m² for this one", "La₂O₃ ends, before relaxing and in one cell of its face, in La₃O₄, LaO₂ at 0.4 Å, LaO₃ at 2.0 Å, La₃O₃ at 2.4 Å", "AlAs ends, before relaxing and in one cell of its face, in AlAs, AlAs at 2.0 Å"], "other_endings": ["in the same DFT with La₂O₃ ending in LaO₃, La₃O₃ at 0.4 Å, La₃O₄ at 2.2 Å, LaO₂ at 2.5 Å, which ranks 0.18 J/m² behind: valence offset +1.98 eV, conduction offset −0.95 eV, dipole +2.57 eV and work of separation 1.71 J/m², with a bare ionisation energy of 5.17 eV for La₂O₃ and Al–O nearest across (its joined cell's furthest atom, of Al, moved 0.78 Å)"], "bonding": "shortest distance across 1.77 Å (Al–O, the film's atom first); contacts within 1.17 times their covalent radii and 0.7 Å of both atoms' shortest: Al–O 4.4 per nm² at 1.77–1.81 Å, As–La 5.5 per nm² at 2.95–3.60 Å", "structure": {"cell_A": [[9.816, 0.0, 0.0], [-3.272, 9.255, 0.0], [0.0, 0.0, 50.4]], "symbols": "O La O O La La O O La O La O O O La La O O O La O La O O La La O O La O La O O O La La O O O La O La O O La La O O La O La O O O La La O O O La O La O O La La O O La O La O O O La La O O O La O La O O La La O O La O La O O O La La O O O La Al As Al As Al As Al As Al As Al As Al As Al As Al As Al As Al As Al As Al As Al As Al As Al As Al As Al As Al As Al As Al As Al As Al As Al As Al As Al As Al As Al As Al As Al As Al As Al As Al As Al As Al As Al As", "substrate_atoms": 100, "positions_from_the_learned_potential_A": [[0.89, 4.56, 7.11], [4.71, 0.27, 7.17], [4.1, 2.51, 7.18], [7.11, 6.4, 7.31], [1.66, 2.4, 7.4], [4.95, 6.99, 7.37], [2.65, 7.5, 7.39], [-0.66, 2.12, 7.65], [-1.37, 4.48, 7.56], [2.57, 0.05, 7.72], [1.82, 5.77, 8.89], [5.63, 8.33, 9.06], [5.63, 0.94, 9.14], [4.32, 5.66, 9.1], [4.75, 3.27, 9.28], [-1.8, 7.83, 9.18], [7.13, 3.61, 9.37], [2.26, 3.37, 9.42], [-0.55, 5.78, 9.37], [8.03, 1.32, 9.49], [-0.79, 9.17, 10.97], [4.72, 7.08, 11.07], [2.24, 6.9, 11.04], [-0.53, 2.46, 11.19], [-1.62, 4.64, 11.27], [4.9, 0.01, 11.27], [7.09, 6.81, 11.32], [4.31, 2.36, 11.48], [1.83, 2.19, 11.48], [7.34, 0.05, 11.57], [-1.45, 7.97, 13.02], [7.1, 3.46, 13.1], [4.31, 5.95, 13.11], [-0.55, 5.64, 13.18], [1.82, 6.05, 13.25], [8.37, 1.42, 13.25], [2.23, 3.67, 13.32], [0.9, 8.36, 13.4], [0.9, 0.9, 13.41], [4.72, 3.6, 13.48], [4.17, 9.25, 14.96], [7.99, 4.76, 15.03], [-2.49, 7.17, 15.05], [4.06, 2.02, 15.17], [4.91, 6.94, 15.26], [1.64, 2.31, 15.26], [-0.78, 2.61, 15.35], [2.49, 6.72, 15.47], [1.82, 9.12, 15.48], [5.65, 4.64, 15.56], [8.37, 1.02, 17.03], [2.38, 3.73, 17.1], [-0.9, 5.52, 17.12], [1.04, 0.95, 17.19], [-1.82, 7.83, 17.26], [4.72, 3.21, 17.26], [0.55, 8.24, 17.33], [5.5, 7.94, 17.4], [5.99, 1.17, 17.42], [1.45, 5.92, 17.49], [5.76, 4.56, 18.96], [1.45, 2.45, 19.04], [8.77, 2.27, 19.05], [2.72, 7.07, 19.17], [4.91, 0.0, 19.26], [-1.64, 4.63, 19.26], [3.82, 2.18, 19.35], [-2.23, 6.98, 19.47], [5.09, 6.81, 19.49], [0.78, 4.7, 19.56], [5.08, 3.34, 21.1], [0.53, 8.1, 21.11], [1.04, 1.32, 21.13], [5.96, 1.02, 21.24], [8.34, 1.39, 21.22], [1.8, 6.04, 21.23], [5.5, 8.3, 21.31], [7.48, 3.75, 21.39], [4.15, 5.55, 21.37], [-1.85, 8.23, 21.44], [0.82, 4.59, 22.97], [4.64, 0.13, 23.05], [3.93, 2.43, 23.02], [7.29, 6.66, 23.22], [1.58, 2.27, 23.3], [4.83, 6.91, 23.24], [2.45, 7.3, 23.29], [9.07, 1.81, 23.46], [-1.56, 4.47, 23.49], [-0.98, 9.18, 23.55], [1.8, 5.67, 24.92], [5.59, 8.28, 25.46], [5.48, 0.87, 25.38], [4.02, 5.23, 24.42], [4.68, 3.27, 25.24], [-1.89, 7.85, 25.18], [6.75, 3.08, 24.34], [2.23, 3.39, 25.49], [-0.61, 5.92, 25.58], [7.81, 1.23, 25.26], [1.74, 2.61, 42.61], [2.71, 7.45, 43.29], [2.01, 6.44, 41.17], [2.82, 4.12, 41.05], [1.99, 2.94, 39.05], [2.8, 7.56, 39.09], [2.0, 6.43, 37.07], [2.81, 4.12, 37.07], [2.0, 2.96, 35.06], [2.81, 7.59, 35.06], [2.0, 6.43, 33.05], [2.81, 4.12, 33.05], [2.02, 2.97, 31.03], [2.83, 7.62, 31.1], [2.02, 6.4, 29.16], [2.86, 4.1, 29.0], [1.84, 2.83, 27.13], [2.77, 7.45, 27.15], [5.01, 0.29, 42.61], [5.98, 5.13, 43.29], [5.28, 4.13, 41.17], [6.09, 1.81, 41.05], [5.26, 0.63, 39.05], [6.07, 5.25, 39.09], [5.27, 4.12, 37.07], [6.09, 1.8, 37.07], [5.27, 0.64, 35.06], [6.09, 5.27, 35.06], [5.27, 4.12, 33.05], [6.09, 1.8, 33.05], [5.28, 0.68, 31.0], [6.08, 5.27, 31.06], [5.34, 4.17, 28.99], [6.04, 1.79, 28.9], [5.06, 0.35, 27.03], [6.21, 5.33, 26.99], [-1.53, 4.92, 42.61], [2.71, 0.51, 43.29], [-1.27, 8.75, 41.17], [-0.45, 6.43, 41.05], [-1.28, 5.26, 39.05], [2.8, 0.62, 39.09], [-1.28, 8.74, 37.07], [-0.46, 6.43, 37.07], [-1.28, 5.27, 35.06], [2.81, 0.64, 35.06], [-1.28, 8.74, 33.05], [-0.46, 6.43, 33.05], [-1.28, 5.27, 31.07], [2.82, 0.66, 31.09], [-1.3, 8.75, 29.13], [-0.42, 6.46, 29.12], [-1.18, 5.25, 27.15], [2.68, 0.56, 27.1], [5.01, 7.24, 42.61], [-0.56, 2.82, 43.29], [8.55, 1.81, 41.17], [6.09, 8.75, 41.05], [5.26, 7.57, 39.05], [-0.47, 2.93, 39.09], [8.54, 1.8, 37.07], [6.09, 8.74, 37.07], [5.27, 7.59, 35.06], [-0.46, 2.96, 35.06], [8.54, 1.8, 33.05], [6.09, 8.74, 33.05], [5.27, 7.59, 31.05], [-0.45, 2.96, 31.07], [8.49, 1.79, 29.11], [6.06, 8.74, 29.03], [5.17, 7.52, 27.05], [-0.53, 2.94, 27.14]], "relaxed_positions_A": [[0.89, 4.56, 7.11], [4.71, 0.27, 7.17], [4.1, 2.51, 7.18], [7.11, 6.4, 7.31], [1.66, 2.4, 7.4], [4.95, 6.99, 7.37], [2.65, 7.5, 7.39], [-0.66, 2.12, 7.65], [-1.37, 4.48, 7.56], [2.57, 0.05, 7.72], [1.82, 5.77, 8.89], [5.63, 8.33, 9.06], [5.63, 0.94, 9.14], [4.32, 5.66, 9.1], [4.75, 3.27, 9.28], [-1.8, 7.83, 9.18], [7.13, 3.61, 9.37], [2.26, 3.37, 9.42], [-0.55, 5.78, 9.37], [8.03, 1.32, 9.49], [-0.79, 9.17, 10.97], [4.72, 7.08, 11.07], [2.24, 6.9, 11.04], [-0.53, 2.46, 11.19], [-1.62, 4.64, 11.27], [4.9, 0.01, 11.27], [7.09, 6.81, 11.32], [4.31, 2.36, 11.48], [1.83, 2.19, 11.48], [7.34, 0.05, 11.57], [-1.45, 7.97, 13.02], [7.1, 3.46, 13.1], [4.31, 5.95, 13.11], [-0.55, 5.64, 13.18], [1.82, 6.05, 13.25], [8.37, 1.42, 13.25], [2.23, 3.67, 13.32], [0.9, 8.36, 13.4], [0.9, 0.9, 13.41], [4.72, 3.6, 13.48], [4.17, 9.25, 14.96], [7.99, 4.76, 15.03], [-2.49, 7.17, 15.05], [4.06, 2.02, 15.17], [4.91, 6.94, 15.26], [1.64, 2.31, 15.26], [-0.78, 2.61, 15.35], [2.49, 6.72, 15.47], [1.82, 9.12, 15.48], [5.65, 4.64, 15.56], [8.37, 1.02, 17.03], [2.38, 3.73, 17.1], [-0.9, 5.52, 17.12], [1.04, 0.95, 17.19], [-1.82, 7.83, 17.26], [4.72, 3.21, 17.26], [0.55, 8.24, 17.33], [5.5, 7.94, 17.4], [5.99, 1.17, 17.42], [1.45, 5.92, 17.49], [5.76, 4.56, 18.96], [1.45, 2.45, 19.04], [8.77, 2.27, 19.05], [2.72, 7.07, 19.17], [4.91, 0.0, 19.26], [-1.64, 4.63, 19.26], [3.82, 2.18, 19.35], [-2.23, 6.98, 19.47], [5.09, 6.81, 19.49], [0.78, 4.7, 19.56], [5.09, 3.34, 21.11], [0.54, 8.11, 21.13], [1.04, 1.33, 21.14], [5.97, 1.02, 21.24], [8.35, 1.41, 21.23], [1.81, 6.05, 21.25], [5.5, 8.31, 21.32], [7.49, 3.76, 21.39], [4.15, 5.56, 21.38], [-1.85, 8.23, 21.47], [0.82, 4.6, 23.0], [4.65, 0.15, 23.06], [3.92, 2.43, 23.02], [7.3, 6.67, 23.23], [1.59, 2.28, 23.32], [4.83, 6.93, 23.26], [2.44, 7.31, 23.31], [9.08, 1.82, 23.49], [-1.56, 4.47, 23.5], [-0.97, 9.18, 23.57], [1.81, 5.67, 24.94], [5.59, 8.25, 25.49], [5.47, 0.88, 25.44], [4.01, 5.23, 24.41], [4.68, 3.28, 25.27], [-1.88, 7.84, 25.21], [6.73, 3.06, 24.31], [2.22, 3.39, 25.54], [-0.63, 5.89, 25.6], [7.81, 1.22, 25.27], [1.73, 2.59, 42.67], [2.7, 7.43, 43.35], [1.99, 6.42, 41.22], [2.81, 4.1, 41.11], [1.97, 2.93, 39.11], [2.78, 7.54, 39.15], [1.98, 6.41, 37.12], [2.8, 4.1, 37.12], [1.98, 2.94, 35.12], [2.8, 7.57, 35.12], [1.98, 6.41, 33.11], [2.8, 4.1, 33.11], [2.0, 2.95, 31.08], [2.82, 7.6, 31.16], [2.01, 6.38, 29.21], [2.84, 4.08, 29.04], [1.83, 2.81, 27.15], [2.76, 7.45, 27.2], [5.0, 0.28, 42.67], [5.97, 5.12, 43.35], [5.26, 4.11, 41.22], [6.08, 1.79, 41.11], [5.25, 0.61, 39.11], [6.06, 5.23, 39.15], [5.25, 4.1, 37.12], [6.07, 1.78, 37.12], [5.25, 0.63, 35.12], [6.07, 5.25, 35.12], [5.25, 4.1, 33.11], [6.07, 1.78, 33.11], [5.26, 0.66, 31.06], [6.07, 5.25, 31.12], [5.32, 4.15, 29.06], [6.02, 1.77, 28.96], [5.05, 0.35, 27.08], [6.19, 5.31, 27.07], [-1.54, 4.9, 42.67], [2.7, 0.49, 43.35], [-1.28, 8.73, 41.22], [-0.47, 6.42, 41.11], [-1.3, 5.24, 39.11], [2.78, 0.6, 39.15], [-1.29, 8.72, 37.12], [-0.47, 6.41, 37.12], [-1.29, 5.25, 35.12], [2.8, 0.63, 35.12], [-1.29, 8.72, 33.11], [-0.47, 6.41, 33.11], [-1.29, 5.25, 31.11], [2.81, 0.64, 31.14], [-1.32, 8.73, 29.19], [-0.44, 6.43, 29.15], [-1.2, 5.22, 27.17], [2.67, 0.55, 27.15], [5.0, 7.22, 42.67], [-0.57, 2.8, 43.35], [8.54, 1.79, 41.22], [6.08, 8.73, 41.11], [5.25, 7.55, 39.11], [-0.49, 2.92, 39.15], [8.53, 1.78, 37.12], [6.07, 8.72, 37.12], [5.25, 7.57, 35.12], [-0.47, 2.94, 35.12], [8.53, 1.78, 33.11], [6.07, 8.72, 33.11], [5.26, 7.57, 31.09], [-0.46, 2.94, 31.13], [8.47, 1.77, 29.17], [6.04, 8.72, 29.06], [5.15, 7.5, 27.08], [-0.55, 2.92, 27.2]], "largest_force_eV_per_A": 0.062}, "notes_on_the_results": {"warnings": ["The joined cell has rearranged, moving an atom of O in La₂O₃ by 1.2 Å, and another search could end elsewhere."]}, "run_times": ["structure search with the learned potential PET-MAD and D3 (172 atoms): 388 s on 16 vCPUs (Intel Xeon).", "r²SCAN+rVV10 potentials and edges of a bulk crystal in our DFT code, 2 runs (2 to 40 atoms): 4 to 14 s each on 16 vCPUs (AMD EPYC).", "HSE06 band edges of a bulk crystal in our DFT code (40 atoms): 18 s on 60 vCPUs (AMD EPYC).", "HSE06 band edges of a bulk crystal in our DFT code (2 atoms): 6 s on 16 vCPUs (AMD EPYC).", "r²SCAN+rVV10 relaxation of a slab in our DFT code, 5 runs (72 to 172 atoms): 75 to 950 s each on 16 vCPUs (AMD EPYC, Intel Xeon).", "r²SCAN+rVV10 single point of a slab in our DFT code, 5 runs (72 to 172 atoms): 24 to 407 s each on 16 vCPUs (AMD EPYC, Intel Xeon)."]}